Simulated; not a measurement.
{"material": "Pm-3m K₃OI(110) on Pnma YF₃(010)", "family": "junctions of semiconductors and insulators", "design": {"substrate": "YF3", "film": "K3OI", "fit": 1}, "method": "One abrupt interface between two stoichiometric slabs in vacuum, at 0 K, with the film strained to the substrate. Indices are on the axes of each space group's standard setting. Each crystal was relaxed beforehand in r²SCAN+rVV10 in VASP. The learned potential PET-MAD ranked its faces and endings, and with D3 chose the arrangement, and but for magnetic metals and some other magnets set the film's thinning and inner displacements and each slab's far face, which DFT holds as they are. r²SCAN+rVV10 in our DFT code (PAW, 480 eV, dipole correction) relaxed up to 6 Å on each side of the interface, and the same atoms of each slab alone, for up to three pairs of endings. The values are those of the pair with the highest work of separation less the cost of its two cuts, which is the potential's less what the bare slabs gain in DFT. Band edges are those of the unstrained bulk crystals in HSE06, plus any spin–orbit shift from r²SCAN in VASP, lined up by the atoms' potentials in each slab's middle, and followed to the interface along any field there.", "check_against_measurements": {"summary": "The valence offsets were compared with published measurements on 103 pairs, whatever face was measured, and the conduction offsets on 40, many of them derived from measured gaps. They were 0.91 and 0.93 eV off (root mean square). Half of the valence offsets were within 0.38 eV, but 19 missed by over 1 eV, and the worst by 3.9 eV. Sorted afterwards, those with a face that is said to be made neutral by a partly filled plane, or with a warning of a field, did no better than predicting no change, and those with a gap of over 6 eV were about 1.2 eV off. The work and the dipole are unchecked. About a fifth of the library was added after this comparison: most of its magnets, ordered alloys and semimetals, every crystal of over 24 atoms, and those with Pr, Nd or a noble gas.", "properties": {"valence offset": {"bar": "missed, with a mean error in a change of 0.92 eV, against a bar of 0.35 and 1.76 for predicting no change", "least_change_taken_as_resolved": "0.95 eV"}, "conduction offset": {"bar": "missed, with a mean error in a change of 0.70 eV, against a bar of 0.35 and 1.42 for predicting no change", "least_change_taken_as_resolved": "0.95 eV"}}}, "warnings": ["Nothing tests how far the two crystals would react in time, or whether this interface could be grown. Other faces, endings or oxygen contents can give very different values."], "caution": "Some of these results are doubtful; see the notes after them.", "substrate": {"formula": "YF3", "space_group": "Pnma", "lattice_lengths_A": [6.37, 6.835, 4.34], "face": "(010)", "cells_in_the_ending": 1, "outer_planes_before_relaxing": "F₂, Y₂F₂ at 1.3 Å, F₂ at 2.6 Å", "on_the_relaxed_bare_face": "each element's outermost atom lies at a depth of 0.0 Å for F and 1.3 Å for Y", "hse06_gap_eV": 10.31, "r2scan_rvv10_gap_without_spin_orbit_coupling_eV": 8.72, "spin_orbit_coupling_included": true, "bare_ionisation_energy_eV": 10.79, "bare_electron_affinity_eV": 0.48}, "film": {"formula": "K3OI", "space_group": "Pm-3m", "lattice_lengths_A": [5.258, 5.258, 5.258], "face": "(110)", "cells_in_the_ending": 1, "outer_planes_before_relaxing": "K, KOI at 1.9 Å (the cut goes through a plane of K₂, and leaves it partly filled, with K)", "on_the_relaxed_bare_face": "each element's outermost atom lies at a depth of 0.0 Å for K, 1.4 Å for I and 1.6 Å for O", "note": "The lattice lengths are the unstrained crystal's, and the bare levels the strained film's.", "hse06_gap_eV": 2.36, "r2scan_rvv10_gap_without_spin_orbit_coupling_eV": 1.57, "spin_orbit_coupling_included": true, "bare_ionisation_energy_eV": 2.23, "bare_electron_affinity_eV": -0.12}, "fit": "2 cells of K₃OI(110) on 3 of YF₃(010), with [1-10] along [101], in 82.9 Å² and 194 atoms; the film is strained by +4.9% and +1.1% in the plane and −1.7% along its normal", "values": {"valence_offset_eV": 8.06, "conduction_offset_eV": 0.1, "work_of_separation_J_per_m2": 0.19, "shortest_distance_across_A": 2.61, "interface_dipole_eV": -0.5, "alignment": "between types I and II, as the two conduction edges are nearly level"}, "standard_errors": {}, "definitions": {"valence_offset_eV": "The film's valence edge less the substrate's.", "conduction_offset_eV": "The film's conduction edge less the substrate's.", "work_of_separation_J_per_m2": "The energy to part the interface into two relaxed slabs, with the film still strained.", "shortest_distance_across_A": "The shortest distance between an atom of the substrate and one of the film.", "interface_dipole_eV": "How far joining raises the film's levels against the substrate's, from where a common vacuum level puts them."}, "search": ["the learned potential PET-MAD, with D3's dispersion, relaxed 32 placings, and has a work of separation of 0.48 J/m² for this one", "YF₃ ends, before relaxing and in one cell of its face, in F₂, Y₂F₂ at 1.3 Å, F₂ at 2.6 Å", "K₃OI ends, before relaxing and in one cell of its face, in K, KOI at 1.9 Å (the cut goes through a plane of K₂, and leaves it partly filled, with K)"], "other_endings": [], "bonding": "shortest distance across 2.61 Å (K–F, the film's atom first); contacts within 1.17 times their covalent radii and 0.7 Å of both atoms' shortest: K–F 3.6 per nm² at 2.61–2.82 Å", "structure": {"cell_A": [[4.34, 6.37, 0.0], [-8.679, 6.37, 0.0], [0.0, 0.0, 53.76]], "symbols": "F F Y Y F F F F F F Y Y F F F F F F Y Y F F F F F F Y Y F F F F F F Y Y F F F F F F Y Y F F F F F F Y Y F F F F F F Y Y F F F F F F Y Y F F F F F F Y Y F F F F F F Y Y F F F F F F Y Y F F F F F F Y Y F F F F F F Y Y F F F F F F Y Y F F F F F F Y Y F F F F F F Y Y F F F F F F Y Y F F F F K K O I K K K O I K K K O I K K K O I K K K O I K K K O I K K K O I K K K O I K K K O I K K K O I K", "substrate_atoms": 144, "positions_from_the_learned_potential_A": [[-1.57, 10.56, 7.27], [-0.6, 7.38, 7.27], [-4.68, 5.56, 8.54], [-1.83, 8.74, 8.54], [-3.89, 9.69, 8.5], [-2.61, 6.5, 8.5], [-0.55, 7.42, 9.86], [-1.62, 10.61, 9.86], [-3.82, 11.7, 10.69], [-2.69, 8.51, 10.69], [-4.07, 7.21, 11.98], [-2.45, 10.39, 11.98], [-0.37, 9.42, 11.99], [-6.14, 6.23, 11.99], [-2.68, 8.5, 13.27], [-3.83, 11.68, 13.27], [-1.66, 10.61, 14.13], [-0.51, 7.43, 14.13], [-4.61, 5.54, 15.41], [-1.9, 8.72, 15.41], [-3.97, 9.69, 15.41], [-2.54, 6.5, 15.41], [-0.51, 7.43, 16.69], [-1.66, 10.61, 16.69], [-3.83, 11.68, 17.55], [-2.68, 8.5, 17.55], [-4.07, 7.2, 18.83], [-2.44, 10.39, 18.83], [-0.37, 9.42, 18.83], [-6.14, 6.24, 18.83], [-2.68, 8.5, 20.11], [-3.83, 11.68, 20.11], [-1.66, 10.61, 20.97], [-0.51, 7.43, 20.97], [-4.62, 5.52, 22.2], [-1.89, 8.72, 22.22], [-3.97, 9.68, 22.26], [-2.54, 6.5, 22.28], [-0.52, 7.4, 23.58], [-1.66, 10.61, 23.57], [-3.8, 11.67, 24.43], [-2.7, 8.53, 24.39], [-3.97, 7.19, 25.6], [-2.51, 10.37, 25.7], [-0.45, 9.42, 25.76], [-6.04, 6.26, 25.82], [-2.8, 8.52, 26.98], [-3.71, 11.79, 27.04], [2.77, 4.19, 7.27], [-4.94, 7.38, 7.27], [-4.68, 11.93, 8.54], [-6.17, 8.74, 8.54], [0.45, 3.32, 8.5], [-6.95, 6.5, 8.5], [-4.89, 7.42, 9.86], [2.72, 4.24, 9.86], [0.52, 5.33, 10.69], [-7.03, 8.51, 10.69], [0.27, 0.84, 11.98], [1.89, 4.02, 11.98], [-4.71, 9.42, 11.99], [2.54, 6.23, 11.99], [-7.02, 8.5, 13.27], [0.51, 5.31, 13.27], [2.68, 4.24, 14.13], [-4.85, 7.43, 14.13], [-4.61, 11.91, 15.41], [-6.24, 8.72, 15.41], [0.37, 3.32, 15.41], [-6.88, 6.5, 15.41], [-4.85, 7.43, 16.69], [2.68, 4.24, 16.69], [0.51, 5.31, 17.55], [-7.02, 8.5, 17.55], [0.27, 0.83, 18.83], [1.9, 4.02, 18.83], [-4.71, 9.42, 18.83], [2.54, 6.24, 18.83], [-7.02, 8.5, 20.11], [0.51, 5.31, 20.11], [2.68, 4.24, 20.97], [-4.85, 7.43, 20.97], [-4.6, 11.89, 22.21], [-6.25, 8.71, 22.21], [0.37, 3.31, 22.27], [-6.88, 6.5, 22.28], [-4.86, 7.42, 23.55], [2.7, 4.23, 23.56], [0.53, 5.3, 24.42], [-7.05, 8.51, 24.42], [0.33, 0.81, 25.66], [1.86, 4.01, 25.65], [-4.78, 9.43, 25.78], [2.6, 6.25, 25.77], [-7.16, 8.56, 27.03], [0.62, 5.32, 27.01], [-1.57, 4.19, 7.27], [-0.6, 1.01, 7.27], [-0.34, 5.56, 8.54], [-1.83, 2.38, 8.54], [-3.89, 3.32, 8.5], [1.73, 6.5, 8.5], [-0.55, 1.05, 9.86], [-1.62, 4.24, 9.86], [-3.82, 5.33, 10.69], [-2.69, 2.14, 10.69], [0.27, 7.21, 11.98], [-2.45, 4.02, 11.98], [-0.37, 3.05, 11.99], [-1.8, 6.23, 11.99], [-2.68, 2.13, 13.27], [-3.83, 5.31, 13.27], [-1.66, 4.24, 14.13], [-0.51, 1.06, 14.13], [-0.27, 5.54, 15.41], [-1.9, 2.35, 15.41], [-3.97, 3.32, 15.41], [1.8, 6.5, 15.41], [-0.51, 1.06, 16.69], [-1.66, 4.24, 16.69], [-3.83, 5.31, 17.55], [-2.68, 2.13, 17.55], [0.27, 7.2, 18.83], [-2.44, 4.02, 18.83], [-0.37, 3.05, 18.83], [-1.8, 6.24, 18.83], [-2.68, 2.13, 20.11], [-3.83, 5.31, 20.11], [-1.66, 4.24, 20.97], [-0.51, 1.06, 20.97], [-0.27, 5.53, 22.22], [-1.9, 2.33, 22.21], [-3.97, 3.31, 22.28], [1.81, 6.49, 22.28], [-0.51, 1.04, 23.56], [-1.65, 4.2, 23.56], [-3.81, 5.31, 24.38], [-2.7, 2.09, 24.42], [0.33, 7.17, 25.69], [-2.54, 3.99, 25.63], [-0.48, 3.05, 25.84], [-1.72, 6.22, 25.76], [-2.82, 2.24, 27.04], [-3.73, 5.36, 26.98], [-0.22, 3.25, 46.49], [-7.99, 6.24, 44.97], [-1.26, 1.78, 44.9], [-5.74, 9.45, 45.0], [1.88, 6.38, 43.37], [-0.24, 3.25, 43.01], [-5.62, 9.71, 41.36], [0.89, 4.93, 41.36], [-7.79, 6.52, 41.36], [-0.19, 3.34, 39.53], [1.98, 6.52, 39.53], [-7.79, 6.52, 37.7], [-1.28, 1.75, 37.7], [-5.62, 9.71, 37.7], [1.98, 6.52, 35.87], [-0.19, 3.34, 35.87], [-5.59, 9.75, 34.02], [0.9, 4.94, 34.11], [-7.82, 6.51, 34.13], [-0.24, 3.28, 32.34], [1.92, 6.44, 32.0], [-8.0, 6.21, 30.09], [-1.21, 1.81, 30.49], [-5.72, 9.61, 30.53], [-0.17, 3.36, 28.83], [-4.56, 6.44, 46.49], [-3.65, 3.05, 44.97], [-5.6, 4.97, 44.9], [-1.4, 6.27, 45.0], [-2.46, 9.57, 43.37], [-4.58, 6.44, 43.01], [-1.28, 6.52, 41.36], [-3.45, 8.12, 41.36], [-3.45, 3.34, 41.36], [-4.53, 6.52, 39.53], [-2.36, 9.71, 39.53], [-3.45, 3.34, 37.7], [-5.62, 4.93, 37.7], [-1.28, 6.52, 37.7], [-2.36, 9.71, 35.87], [-4.53, 6.52, 35.87], [-1.25, 6.54, 34.0], [-3.44, 8.11, 34.12], [-3.47, 3.31, 34.12], [-4.61, 6.41, 32.43], [-2.4, 9.57, 32.01], [-3.62, 3.07, 30.02], [-5.59, 5.0, 30.55], [-1.38, 6.36, 30.46], [-4.59, 6.66, 29.06]], "relaxed_positions_A": [[-1.57, 10.56, 7.27], [-0.6, 7.38, 7.27], [-4.68, 5.56, 8.54], [-1.83, 8.74, 8.54], [-3.89, 9.69, 8.5], [-2.61, 6.5, 8.5], [-0.55, 7.42, 9.86], [-1.62, 10.61, 9.86], [-3.82, 11.7, 10.69], [-2.69, 8.51, 10.69], [-4.07, 7.21, 11.98], [-2.45, 10.39, 11.98], [-0.37, 9.42, 11.99], [-6.14, 6.23, 11.99], [-2.68, 8.5, 13.27], [-3.83, 11.68, 13.27], [-1.66, 10.61, 14.13], [-0.51, 7.43, 14.13], [-4.61, 5.54, 15.41], [-1.9, 8.72, 15.41], [-3.97, 9.69, 15.41], [-2.54, 6.5, 15.41], [-0.51, 7.43, 16.69], [-1.66, 10.61, 16.69], [-3.83, 11.68, 17.55], [-2.68, 8.5, 17.55], [-4.07, 7.2, 18.83], [-2.44, 10.39, 18.83], [-0.37, 9.42, 18.83], [-6.14, 6.24, 18.83], [-2.68, 8.5, 20.11], [-3.83, 11.68, 20.11], [-1.66, 10.61, 20.97], [-0.51, 7.43, 20.97], [-4.63, 5.54, 22.23], [-1.88, 8.73, 22.25], [-3.96, 9.7, 22.23], [-2.55, 6.51, 22.25], [-0.53, 7.41, 23.56], [-1.65, 10.62, 23.55], [-3.78, 11.69, 24.4], [-2.72, 8.54, 24.35], [-3.96, 7.18, 25.6], [-2.51, 10.37, 25.75], [-0.46, 9.42, 25.7], [-6.04, 6.27, 25.76], [-2.77, 8.5, 26.92], [-3.74, 11.77, 26.97], [2.77, 4.19, 7.27], [-4.94, 7.38, 7.27], [-4.68, 11.93, 8.54], [-6.17, 8.74, 8.54], [0.45, 3.32, 8.5], [-6.95, 6.5, 8.5], [-4.89, 7.42, 9.86], [2.72, 4.24, 9.86], [0.52, 5.33, 10.69], [-7.03, 8.51, 10.69], [0.27, 0.84, 11.98], [1.89, 4.02, 11.98], [-4.71, 9.42, 11.99], [2.54, 6.23, 11.99], [-7.02, 8.5, 13.27], [0.51, 5.31, 13.27], [2.68, 4.24, 14.13], [-4.85, 7.43, 14.13], [-4.61, 11.91, 15.41], [-6.24, 8.72, 15.41], [0.37, 3.32, 15.41], [-6.88, 6.5, 15.41], [-4.85, 7.43, 16.69], [2.68, 4.24, 16.69], [0.51, 5.31, 17.55], [-7.02, 8.5, 17.55], [0.27, 0.83, 18.83], [1.9, 4.02, 18.83], [-4.71, 9.42, 18.83], [2.54, 6.24, 18.83], [-7.02, 8.5, 20.11], [0.51, 5.31, 20.11], [2.68, 4.24, 20.97], [-4.85, 7.43, 20.97], [-4.61, 11.9, 22.25], [-6.23, 8.73, 22.24], [0.38, 3.33, 22.24], [-6.89, 6.52, 22.24], [-4.87, 7.43, 23.53], [2.71, 4.23, 23.55], [0.56, 5.31, 24.38], [-7.07, 8.52, 24.38], [0.33, 0.81, 25.69], [1.87, 4.0, 25.68], [-4.77, 9.42, 25.73], [2.6, 6.25, 25.73], [-7.14, 8.56, 26.96], [0.6, 5.3, 26.94], [-1.57, 4.19, 7.27], [-0.6, 1.01, 7.27], [-0.34, 5.56, 8.54], [-1.83, 2.38, 8.54], [-3.89, 3.32, 8.5], [1.73, 6.5, 8.5], [-0.55, 1.05, 9.86], [-1.62, 4.24, 9.86], [-3.82, 5.33, 10.69], [-2.69, 2.14, 10.69], [0.27, 7.21, 11.98], [-2.45, 4.02, 11.98], [-0.37, 3.05, 11.99], [-1.8, 6.23, 11.99], [-2.68, 2.13, 13.27], [-3.83, 5.31, 13.27], [-1.66, 4.24, 14.13], [-0.51, 1.06, 14.13], [-0.27, 5.54, 15.41], [-1.9, 2.35, 15.41], [-3.97, 3.32, 15.41], [1.8, 6.5, 15.41], [-0.51, 1.06, 16.69], [-1.66, 4.24, 16.69], [-3.83, 5.31, 17.55], [-2.68, 2.13, 17.55], [0.27, 7.2, 18.83], [-2.44, 4.02, 18.83], [-0.37, 3.05, 18.83], [-1.8, 6.24, 18.83], [-2.68, 2.13, 20.11], [-3.83, 5.31, 20.11], [-1.66, 4.24, 20.97], [-0.51, 1.06, 20.97], [-0.28, 5.54, 22.25], [-1.89, 2.34, 22.24], [-3.97, 3.32, 22.25], [1.8, 6.5, 22.24], [-0.52, 1.04, 23.55], [-1.64, 4.21, 23.54], [-3.79, 5.31, 24.33], [-2.73, 2.1, 24.38], [0.34, 7.16, 25.73], [-2.54, 3.98, 25.64], [-0.48, 3.05, 25.77], [-1.72, 6.22, 25.69], [-2.81, 2.23, 26.97], [-3.75, 5.36, 26.9], [-0.22, 3.22, 46.32], [-8.0, 6.21, 44.8], [-1.26, 1.75, 44.74], [-5.74, 9.42, 44.83], [1.88, 6.35, 43.21], [-0.25, 3.22, 42.85], [-5.62, 9.68, 41.19], [0.89, 4.9, 41.19], [-7.79, 6.49, 41.19], [-0.2, 3.31, 39.36], [1.97, 6.49, 39.36], [-7.79, 6.49, 37.54], [-1.28, 1.72, 37.54], [-5.62, 9.68, 37.54], [1.97, 6.49, 35.71], [-0.2, 3.31, 35.71], [-5.59, 9.71, 33.88], [0.89, 4.91, 33.88], [-7.83, 6.45, 33.89], [-0.23, 3.2, 32.24], [1.91, 6.4, 31.88], [-8.01, 6.21, 30.12], [-1.19, 1.76, 30.32], [-5.68, 9.64, 30.24], [-0.14, 3.37, 28.85], [-4.56, 6.41, 46.32], [-3.66, 3.02, 44.8], [-5.6, 4.93, 44.74], [-1.4, 6.24, 44.83], [-2.46, 9.54, 43.21], [-4.59, 6.41, 42.85], [-1.28, 6.49, 41.19], [-3.45, 8.09, 41.19], [-3.45, 3.31, 41.19], [-4.54, 6.49, 39.36], [-2.37, 9.68, 39.36], [-3.45, 3.31, 37.54], [-5.62, 4.9, 37.54], [-1.28, 6.49, 37.54], [-2.37, 9.68, 35.71], [-4.54, 6.49, 35.71], [-1.25, 6.51, 33.87], [-3.45, 8.07, 33.88], [-3.48, 3.26, 33.88], [-4.61, 6.34, 32.3], [-2.43, 9.54, 31.87], [-3.6, 3.06, 30.09], [-5.58, 4.94, 30.35], [-1.34, 6.39, 30.13], [-4.61, 6.62, 29.01]], "largest_force_eV_per_A": 0.043}, "notes_on_the_results": {"warnings": ["K₃OI's bare levels, and so the dipole, are those of its partly filled plane, and may be far from a real surface's. So may the line-up, where the crystals hardly bond."]}, "run_times": ["structure search with the learned potential PET-MAD and D3 (194 atoms): 446 s on 16 vCPUs (AMD EPYC).", "r²SCAN+rVV10 potentials and edges of a bulk crystal in our DFT code, 2 runs (5 to 16 atoms): 5 to 9 s each on 16 vCPUs (AMD EPYC).", "HSE06 band edges of a bulk crystal in our DFT code, 2 runs (5 to 16 atoms): 9 to 16 s each on 16 vCPUs (Intel Xeon).", "r²SCAN+rVV10 relaxation of a slab in our DFT code, 3 runs (50 to 194 atoms): 100 to 1,915 s each on 16 vCPUs (Intel Xeon).", "r²SCAN+rVV10 single point of a slab in our DFT code, 3 runs (50 to 194 atoms): 82 to 841 s each on 16 vCPUs (Intel Xeon)."]}